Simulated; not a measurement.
{"property": "how strain changes a point defect's energies", "host": "monoclinic HfO2", "formula": "HfO2", "defect": "Y on a site of Hf paired with an interstitial Li", "symbol": "Y_Hf–Li_i", "method": "Plane-wave PAW DFT, in a supercell of 144 sites with one k-point away from Γ, Gaussian smearing of 0.01 eV and no symmetry, at 0 K and without vibrations, dispersion or spin–orbit coupling. Each charge starts from its own lowest site, structure and spin, which a search of many sites, rebonded shapes and random moves had found in r²SCAN and HSE06, without strain and with an older build. HSE06 relaxed the atoms to 0.005 eV/Å without strain, and to 0.01 at each strain of the series. DD-r²SCAN and r²SCAN each moved the atoms again, without strain. Each method has its own lattice and elastic constants, and its cutoff's middle is 510 eV in HSE06, 570 eV in DD-r²SCAN and 570 eV in r²SCAN. DD-r²SCAN is a dielectric-dependent global hybrid on r²SCAN, whose 22.0% of exact exchange is the inverse of r²SCAN's optical permittivity. Each relaxed cell was searched for lower electronic states. A strained one starts from the unstrained structure and magnetic order, so another form may come lower under strain. Dipoles come from the stress less the perfect supercell's, averaged over the defect's own symmetry.", "known_error": "Against measurements, and as a share of their mean size, HSE06 missed the volumes of 12 dopants in Si, Ge, GaAs and diamond by 20% on average, the pressure shifts of 16 levels in Si, Ge, GaAs and InP by 19%, and the traceless dipoles of 6 defects in Si and diamond by 26%, with every clear sign right. Most of those levels' shifts are largely the band's own. No other host was checked, and so no oxide or nitride.", "definitions": "Strain and stress are positive in tension. The conventional cell's a lies along x and its b in the plane of x and y, and tensors are listed as xx, yy, zz, yz, xz and xy. The elastic dipole is minus the formation energy's slope in the strain, with the atoms' chemical potentials fixed. The relaxation volume is that energy's slope in the pressure, where 1 Å³ is 6.24 meV/GPa. It's the crystal's change of volume at a fixed number of sites. An atom's listed neighbours are only its nearest, and may leave out bonds that are over about a tenth longer. Under biaxial strain the crystal is a film on the named plane with a free face, and under uniaxial stress a bar along the named direction with free sides, both by linear elasticity. The values hold only for the printed form and its copies under the host's symmetry. Any form on an unlike site or along an unlike bond wasn't strained, though it can lie close in energy and have slopes of the other sign.", "notes": ["By the search it can also take the charge -2 and +1, at which it wasn't strained."], "host_crystal": {"space_group": "P2_1/c", "a_b_c_Å": {"HSE06": [5.127, 5.174, 5.302], "DD-r²SCAN": [5.102, 5.164, 5.274], "r²SCAN": [5.113, 5.182, 5.295]}, "β_in_HSE06_degrees": 99.6, "volume_per_atom_Å3": {"HSE06": 11.56, "DD-r²SCAN": 11.42, "r²SCAN": 11.53}, "bulk_modulus_GPa": {"HSE06": 209, "DD-r²SCAN": 202, "r²SCAN": 195}, "elastic_constants_in_HSE06_GPa": {"C11": 358, "C12": 180, "C13": 107, "C15": 45, "C22": 421, "C23": 174, "C25": -9, "C33": 305, "C35": 2, "C44": 97, "C46": -11, "C55": 101, "C66": 141}, "band_gap_eV": {"HSE06": 5.72, "DD-r²SCAN": 6.59, "r²SCAN": 4.59}, "gap_under_pressure_meV_per_GPa": {"HSE06": 0.4, "DD-r²SCAN": 7.8, "r²SCAN": 5.4}}, "states": [{"charge": 0, "net_spin_μB": 0, "structure_in_HSE06": {"point_group_within_0.1_Å": "1", "in_words": "One Li lies between the sites, with 3 O at 1.80 to 1.97 Å, 1 O at 2.16 Å, 1 Hf at 2.44 Å and 1 Hf at 2.59 Å. One Y has 7 O at 2.16 to 2.38 Å, and lies on a site of Hf, which in the perfect crystal has 7 neighbours at a mean 2.15 Å.", "nearest_atoms_Å": ["Y 1.73 1.05 -0.70", "Li -1.72 -1.07 0.68", "O -2.67 0.35 1.22", "O -2.10 -2.14 2.16", "O 0.01 -0.20 0.35", "O -2.18 -0.51 -1.36", "O 3.57 2.14 -0.36", "O 2.93 -0.59 -1.46", "O 1.02 2.57 -2.18", "O 2.50 0.34 1.29", "O 0.57 2.64 0.55", "O 0.58 -0.07 -2.42", "Hf -0.35 -1.60 -1.27", "Hf -3.95 -1.13 2.00"]}, "Bader_charges_and_volumes_in_HSE06": "Li +0.87 e and 2.6 Å³; Y +2.26 e and 11.5 Å³; the perfect host's Hf +2.77 e and 9.8 Å³; the perfect host's O -1.39 e and 12.5 Å³", "elastic_dipole_eV": {"HSE06": [12.9, 13.1, 10.2, 1.2, -3.3, -4.6], "DD-r²SCAN": [13.2, 13.8, 10.2, 1.2, -3.4, -4.7], "r²SCAN": [12.9, 13.5, 9.9, 1.1, -3.2, -4.5]}, "relaxation_volume_Å3": {"HSE06": 9.4, "DD-r²SCAN": 9.9, "r²SCAN": 10.0}, "slopes_of_the_formation_energy": {"meV_per_%_of_biaxial_strain": {"(0 0 1)": {"HSE06": -178, "DD-r²SCAN": -182, "r²SCAN": -180}}, "meV_per_%_of_strain_under_uniaxial_stress": {"[1 0 0]": {"HSE06": -82, "DD-r²SCAN": -87, "r²SCAN": -83}}}}], "agreement_of_the_methods": "Each of the defect's volumes and slopes has 3 methods. Of the 3 that aren't close to zero, they agree on every sign, and their range is a median 6% of the largest size.", "series_in_HSE06": {"hydrostatic_pressure": {"volume_change_%": [-1.5, 0.0, 1.5], "pressure_GPa": [3.05, 0.0, -3.16], "band_gap_eV": [5.732, 5.718, 5.723], "charge_0": {"change_in_formation_energy_meV": [179, 0, -187], "mean_distance_from_Li_to_its_3_nearest_O_Å": [1.87, 1.877, 1.877], "mean_distance_from_Y_to_its_7_nearest_O_Å": [2.256, 2.267, 2.279]}}, "biaxial_strain_on_(0 0 1)": {"strain_%": [-2.0, -1.0, 0.0, 1.0, 2.0], "stress_GPa": [-8.91, -4.41, 0.0, 4.24, 8.28], "volume_change_per_unit_strain": 1.08, "band_gap_eV": [5.882, 5.782, 5.718, 5.67, 5.63], "charge_0": {"change_in_formation_energy_meV": [359, 179, 0, -177, -355], "mean_distance_from_Li_to_its_3_nearest_O_Å": [1.848, 1.867, 1.877, 1.88, 1.877], "mean_distance_from_Y_to_its_7_nearest_O_Å": [2.248, 2.257, 2.267, 2.277, 2.287]}}, "uniaxial_stress_along_[1 0 0]": {"strain_%": [-1.0, 0.0, 1.0], "stress_GPa": [-2.48, 0.0, 2.59], "volume_change_per_unit_strain": 0.49, "band_gap_eV": [5.737, 5.718, 5.7], "charge_0": {"change_in_formation_energy_meV": [80, 0, -84], "mean_distance_from_Li_to_its_3_nearest_O_Å": [1.868, 1.877, 1.887], "mean_distance_from_Y_to_its_7_nearest_O_Å": [2.264, 2.267, 2.27]}}}, "run_times": ["HSE06 relaxation and search for lower states of the perfect supercell, in the DFT code (144 atoms): 42 s on one H200.", "HSE06 relaxation and search for lower states, in the DFT code (145 atoms): 44 s on one H100.", "HSE06 relaxations and searches for lower states under strain of the perfect supercell, in the DFT code, 2 runs (144 atoms): 76 to 92 s each on one H200.", "HSE06 relaxations and searches for lower states under strain of the perfect supercell, in the DFT code (144 atoms): 138 s on one H100.", "HSE06 relaxations and searches for lower states under strain, in the DFT code (145 atoms): 278 s on one H100.", "DD-r²SCAN relaxation and search for lower states of the perfect supercell, in the DFT code (144 atoms): 56 s on one H200.", "DD-r²SCAN relaxation and search for lower states, in the DFT code (145 atoms): 57 s on one H100.", "r²SCAN relaxation and search for lower states of the perfect supercell, in the DFT code (144 atoms): 178 s on 16 vCPUs (AMD EPYC).", "r²SCAN relaxation and search for lower states, in the DFT code (145 atoms): 211 s on 16 vCPUs (Intel Xeon 6975P-C)."]}